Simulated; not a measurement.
{"formula": "FrPoF6", "space_group": "R-3m", "property": "band gap", "method": {"name": "HSE06, without phonons or spin–orbit coupling, but for the values that name the coupling", "program": "dft", "known_error": "We have no test on such magnets, and in our tests on 44 magnetic insulators of 3d metals HSE06 missed the measured gap by 0.7 eV on average."}, "notes": ["Whether the gap is direct is judged in the zone of the magnetic cell, which is twice as large as the crystal's primitive cell and folds its bands.", "That is with the moments along c, and is only an estimate, since a magnet's band edges may be other states in the two methods.", "The remaining notes are on the crystal's structure and ground state.", "Nearly all the compounds of Fr and Po from which the hull is built are copies of like elements' compounds, so a missing competing phase is likelier than usual.", "r²SCAN can choose the wrong magnetic order, or give one to a crystal that really has none."], "values": {"band_gap_eV": 1.58, "gap_type": "indirect", "least_direct_gap_eV": 1.71, "band_gap_with_spin_orbit_eV": 1.58, "sizes_of_the_largest_moments_within_atomic_spheres_μB": {"F": 0.14, "Po": 0.11}}, "structure": {"cell": {"a": 8.346, "c": 8.448}, "sites": [["Fr", "3a", 0, 0, 0], ["Po", "3b", 0, 0, 0.5], ["F", "18h", 0.1141, 0.8859, 0.6447]], "relaxed_in": "r²SCAN", "starting_structure": "a guess, made by putting other elements into another crystal's structure, with its cell estimated from like compounds, by learned potentials and a fit to DFT's volumes"}, "ground_state": {"method": "r²SCAN", "program": "dft", "energy_above_hull_meV_per_atom": 0, "band_gap_eV": 0.64, "band_gap_with_spin_orbit_eV": 0.64, "magnetic_order": "antiferromagnetic"}, "notes_on_the_results": {"notes": ["Spin–orbit coupling doesn't change the gap in r²SCAN on this structure, and so is taken not to change HSE06's.", "The coupling changes the ground state's gap by at most a third, and on average narrows its direct gaps by under a third of the least one, so the bands are taken not to be inverted by it.", "The remaining notes are on the crystal's structure and ground state.", "Each spin is spread over several atoms or lies between them. The spin density's absolute value adds up to 1.12 μB per formula unit, and the moments within atomic spheres, without their signs, to 0.92. The state that counts as parallel spins has a net moment of 1.00 μB per formula unit."]}, "run_times": {"this_property": ["HSE06 single point with band energies (16 atoms, 30 k-points, bands at 5 k-points, spin-polarised): 8.1 min on 32 vCPUs (Intel Xeon)."]}}